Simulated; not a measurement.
{"formula": "V3Al", "space_group": "P4/mmm", "property": "magnetic ordering temperature, exchange couplings and magnons", "method": {"name": "r²SCAN linear response, with a classical Monte Carlo", "program": "The DFT code and UppASD 6.0.2"}, "notes": ["The spins are turned slightly, with all the electrons free to relax, and the energy is mapped on E = −Σ J e·e over pairs of unit vectors, so a positive J favours parallel spins.", "The Curie–Weiss temperature is much rougher than an ordering temperature, and can have the wrong sign where couplings compete.", "A coupling's neighbours are the number of such pairs that an atom of its first site has, on average.", "An element's sites are numbered as they come in the structure.", "The remaining notes are on the crystal's structure and ground state.", "r²SCAN can give a metal moments that are too large, or that the real one lacks, and can choose the wrong order.", "r²SCAN's large moments on V made several metals' volumes over 5% too large in our tests."], "caution": "Some of these results are doubtful; see the notes after them.", "values": {"neel_temperature_K": 1110, "mean_field_temperature_K": 1570, "curie_weiss_temperature_K": -848, "model_keeps_the_order": true, "magnon_bandwidth_meV": 1010, "fastest_magnon_speed_km_per_s": 250, "slowest_magnon_speed_km_per_s": 150, "mean_spins_with_what_they_induce_μB": {"V2": 1.01}, "chief_couplings": [{"pair": "V2–V2", "distance_Å": 2.75, "neighbours": 1, "spins": "opposed", "J_meV": -141.7}, {"pair": "V2–V2", "distance_Å": 3.08, "neighbours": 4, "spins": "opposed", "J_meV": -11.4}, {"pair": "V2–V2", "distance_Å": 3.24, "neighbours": 1, "spins": "opposed", "J_meV": -47.9}, {"pair": "V2–V2", "distance_Å": 4.13, "neighbours": 4, "spins": "parallel", "J_meV": 11.1}, {"pair": "V2–V2", "distance_Å": 4.35, "neighbours": 4, "spins": "parallel", "J_meV": 20.0}, {"pair": "V2–V2", "distance_Å": 5.15, "neighbours": 4, "spins": "opposed", "J_meV": -11.2}]}, "structure": {"cell": {"a": 3.078, "c": 5.985}, "sites": [["V", "1a", 0, 0, 0], ["V", "2h", 0.5, 0.5, 0.2296], ["Al", "1b", 0, 0, 0.5]], "relaxed_in": "r²SCAN", "starting_structure": "a guess, made by putting other elements into another crystal's structure, and relaxing or resizing it with learned potentials"}, "ground_state": {"method": "r²SCAN", "program": "dft", "energy_above_hull_meV_per_atom": 47, "magnetic_order": "antiferromagnetic"}, "notes_on_the_results": {"notes": ["The state that began with all its spins parallel has lost its moments, and lies 89 meV per spin above this order in r²SCAN, which is far less than parallel spins do in the model. So its spins don't follow the model, and none of these values can be relied on.", "In this calculation it is a metal.", "All of one atom's couplings add up to: V2 +406 meV. In such a sum each counts as positive where it favours this order. The model fades them out between 12 and 24 Å, and each sum is of the faded ones, though the chief couplings are given whole. In the model, parallel spins lie 313 meV per spin above this order, with the structure held.", "In the model this order is stable against every small turn, so no spiral, canting or other order lies lower.", "Moments this small change their size as they turn, which the model leaves out, so the temperatures may be wrong by a factor of two or more.", "The magnons are from linear spin-wave theory without anisotropy. The higher magnons would be broadened by the electrons' spin flips. The model holds these small moments at a fixed size, so its magnons may be far off.", "The response is on a k-mesh of 864 points, with a smearing of 0.1 eV.", "A metal's distant couplings converge slowly. In our test on 142 metals of up to 16 atoms, by the force theorem, a k-mesh 1.5 times as fine, with the couplings faded out by 36 Å, changed the mean-field temperature by a median 1%. It changed those stiffnesses and magnon speeds that we would give as values by a median 3%, and one in ten by over 14%, and it reversed the order's stability against small turns in 9 of the metals.", "The remaining notes are on the crystal's structure and ground state.", "The crystal lies 47 meV per atom above another structure of this formula, one from our own calculations in space group Fm-3m."]}, "run_times": {"this_property": ["r²SCAN single point (8 atoms, 150 k-points, spin-polarised, light settings): 6 s on 4 vCPUs (AMD EPYC).", "r²SCAN single point with exchange couplings (8 atoms, 864 k-points, spin-polarised): 17 min on 8 vCPUs (Intel Xeon).", "UppASD, classical Heisenberg Monte Carlo temperature scan with the model's ground state and spin waves (4 spins and 4,064 couplings per cell, supercells of some thousands of spins): 8.4 min on 4 vCPUs (Intel Xeon).", "Together these used 2.8 vCPU-hours."]}}